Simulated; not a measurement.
{"subject": "The ideal tensile strength of the Σ3 (111)[1-10] symmetric tilt boundary of Rh (fcc)", "series": ["Tensile strength of grain boundaries in Rh (fcc): symmetric tilt about [1-10]", "Tensile strength of grain boundaries in Rh (fcc): symmetric tilt about [11-2]", "Tensile strength of grain boundaries in Rh (fcc): twist on (111)", "Tensile strength of grain boundaries in Rh (fcc): the misorientation of the (111) twin, on other planes through [1-10]", "Tensile strength of the Σ3 (111)[1-10] symmetric tilt boundary in fcc crystals"], "method": "Plane-wave PAW DFT in VASP 6.6.1 (our patched build, which its runs name), at 0 K, without vibrations or spin–orbit coupling. A periodic bicrystal is stretched along its boundaries' normal, with its width held at the bulk's and no shear strain, and its atoms are relaxed at each step. The strength is the highest normal stress on that path. r²SCAN, PBEsol and RPBE each have a path of their own, on their own lattice and with their own random shaking. The cell is too small for a crack or a dislocation to start locally, so this is an ideal strength, far above a real one. The cell has 12 sites, is 2.7 Å across at its narrowest, and has two equivalent boundaries about 13 Å apart. Their starting form was proposed by a search on potentials, relaxed by DFT in our DFT code, and scaled to VASP's lattice. Strains count from that clean cell's height. The steps are of 3% strain, until the stress has fallen by a fifth, or for three steps after its highest. Two more, of 1.5% and 0.75%, then start from the highest point so far. Each step's start is shaken by 0.02 Å, and relaxed without symmetry, by an optimiser of ours, to 0.008 eV/Å, or until its stress is 30% under the highest. So a stress that is marked as not fully relaxed shows only where we stopped, and might have fallen to nothing. No test for saddles follows, and the highest point usually lies slightly past an instability. The perfect crystal is stretched along the same direction, but unshaken and in its smallest cell, so no slip or longer wave can lower its strength. The datasets are Rh_pv, the cutoff is 450 eV, and the Gaussian smearing is 0.15 eV. The bicrystal's mesh is 12×12×1. Stresses are corrected for the basis's own (Pulay) stress, which was found from the bulk's energies, and is +0.2 GPa in r²SCAN. The k-points that are listed for the lattice's runs are counted before the crystal's symmetry reduced them. The paths have no spin. r²SCAN's highest point is also solved from a start with parallel moments on its transition metals, though a rough first run in PBEsol can remove weak ones.", "known_errors": "In our tests, other shaking and a finer k-mesh changed 15 strengths of six boundaries by a median 2%, but one by over 10% (Cu with Bi), and moved Cu's stresses before the peak by up to 9% of its strength, and Al's by about 5%. Merely rerunning an Ir boundary that rearranges changed its strength by up to 12%. Doubling the cell's narrow side lowered the strength of Mo's Σ5 (310) by 11%, and made the Σ3 (111) of Mo and W give way sooner too, but didn't change that of NiAl's Σ5 (310). A second code, our DFT code, with the unstretched cell's height and shear relaxed, gave seven r²SCAN strengths from 5% lower to 0.5% higher. ", "lab_check": "Ideal strengths of grain boundaries have no lab check, as real ones fail from flaws at far lower stresses.", "doubts": ["Some of these results are doubtful; see the notes after them."], "the_perfect_crystal": {"strain_percent_and_stress_GPa": {"PBEsol": [[0.0, 0.0], [3.0, 15.3], [6.0, 26.5], [9.0, 34.3], [12.0, 39.4], [15.0, 42.5], [18.0, 44.0], [21.0, 44.3], [21.75, 44.2], [22.5, 44.1], [24.0, 43.7], [27.0, 42.4], [30.0, 40.6]], "RPBE": [[0.0, 0.1], [3.0, 12.4], [6.0, 21.3], [9.0, 27.5], [12.0, 31.5], [15.0, 33.8], [18.0, 34.9], [21.0, 35.0], [21.75, 34.9], [22.5, 34.8], [24.0, 34.4], [27.0, 33.3], [30.0, 31.8]]}, "strength_GPa": {"PBEsol": 44.3, "RPBE": 35.0}, "r²SCAN_at_the_highest_stress": {"shear_stress_on_the_plane_GPa": 0.0}}, "the_boundary": {"strain_percent_and_stress_GPa": {"r²SCAN": [[0.0, 0.1], [3.0, 14.0], [6.0, 24.2], [9.0, 31.4], [12.0, 36.2], [13.5, 37.8], [14.25, 38.5], [15.0, 22.9, "not fully relaxed"]], "PBEsol": [[0.0, 0.2], [3.0, 15.0], [6.0, 25.9], [9.0, 33.6], [12.0, 38.8], [15.0, 42.0], [15.75, 27.4, "not fully relaxed"], [16.5, 28.6, "not fully relaxed"], [18.0, 22.7, "not fully relaxed"]], "RPBE": [[0.0, 0.2], [3.0, 12.1], [6.0, 20.8], [9.0, 26.9], [12.0, 31.0], [13.5, 32.4], [14.25, 32.9], [15.0, 19.7, "not fully relaxed"]]}, "strength_GPa": {"r²SCAN": 38.5, "PBEsol": 42.0, "RPBE": 32.9}, "r²SCAN_at_the_highest_stress": {"mean_sideways_stress_GPa": 13.0, "shear_stress_on_the_plane_GPa": 0.0}, "r²SCAN_structures": {"most_stretched_bond": {"atoms": "Rh–Rh", "length_A": {"at_0_percent": 2.69, "at_the_highest_stress": 3.02}, "its_nearer_atom_from_a_boundary_A": 0.0}, "roomiest_hole": {"at_0_percent": {"radius_to_the_nearest_nucleus_A": 1.8, "that_atom's_first_distance_from_a_boundary_A": 2}, "at_the_highest_stress": {"radius_to_the_nearest_nucleus_A": 2.0, "that_atom's_first_distance_from_a_boundary_A": 0}, "at_15_percent_not_fully_relaxed": {"radius_to_the_nearest_nucleus_A": 2.5, "that_atom's_first_distance_from_a_boundary_A": 2}}, "largest_sideways_slip_between_neighbours_A": {"at_the_highest_stress": 0.0, "at_15_percent_not_fully_relaxed": 0.1}}}, "result": {"strength_GPa": {"r²SCAN": 38.5, "PBEsol": 42.0, "RPBE": 32.9}, "change_from_the_perfect_crystal_percent": {"PBEsol": -5.2, "RPBE": -5.9}}, "structure": {"about": "The bicrystal at its highest stress, relaxed in r²SCAN, in Cartesian Å. Its boundaries began near 0.5 and 0.0 of its height.", "cell": [[2.691, 0.0, 0.0], [1.346, 2.331, 0.0], [0.0, 0.0, 30.132]], "atoms": ["Rh 2.04 1.18 -0.03", "Rh 0.69 0.40 2.56", "Rh 3.38 1.95 5.02", "Rh 2.03 1.17 7.53", "Rh 0.68 0.39 10.02", "Rh 3.37 1.94 12.51", "Rh 2.02 1.16 15.04", "Rh 3.37 1.94 17.61", "Rh 0.68 0.39 20.08", "Rh 2.03 1.17 22.59", "Rh 3.38 1.94 25.08", "Rh 0.69 0.39 27.57"]}, "notes_on_the_results": {"doubts": ["In r²SCAN, the perfect crystal has another spin state at its highest stress, 0.029 eV below the one that was relaxed, with moments of up to 1.1 μB. Its strength in that state may differ."]}, "run_times": ["r²SCAN stresses of the perfect crystal, for its lattice, in VASP (1 atoms): 200 s on 16 vCPUs (AMD EPYC).", "PBEsol stresses of the perfect crystal, for its lattice, in VASP (1 atoms): 45 s on 16 vCPUs (AMD EPYC).", "RPBE stresses of the perfect crystal, for its lattice, in VASP (1 atoms): 153 s on 16 vCPUs (AMD EPYC).", "r²SCAN relaxation in VASP, 21 runs (1 to 12 atoms): 147 to 4,475 s each on 16 vCPUs (AMD EPYC, Intel Xeon).", "r²SCAN single point from other starting moments in VASP, 2 runs (1 to 12 atoms): 325 to 1,317 s each on 16 vCPUs (Intel Xeon).", "PBEsol relaxation in VASP, 22 runs (1 to 12 atoms): 38 to 1,359 s each on 16 vCPUs (AMD EPYC, Intel Xeon).", "RPBE relaxation in VASP, 21 runs (1 to 12 atoms): 45 to 1,258 s each on 16 vCPUs (AMD EPYC, Intel Xeon)."]}